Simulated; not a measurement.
{"series": "Triangular islands of Cu on Cu(111)", "what_changes": "the island's size", "about": "These values are gathered from the members' own records, and the series may have further members that aren't given here. A pair of members is compared in the methods that have both. The methods disagree on it if two put it in opposite orders, each by more than any stated margin, and it's otherwise too close to tell if one is within that margin. Signs are counted likewise. A percentage is null where the mean size is within the margin. Agreement between methods doesn't show that they're right.", "quantities": [{"quantity": "the energy with A steps less that with B steps, in meV for each atomic length of outline", "methods_and_checks": ["Single points in VASP on PBEsol's structures, each stretched to the method's own bulk lattice, at 0 K and with no reconstruction. They haven't been checked against measurements."], "members": [{"member": "6 atoms", "r²SCAN+rVV10": 7.2, "PBEsol": 6.3, "RPBE": 4.9}, {"member": "10 atoms", "r²SCAN+rVV10": 6.8, "PBEsol": 5.7, "RPBE": 4.6}, {"member": "15 atoms", "r²SCAN+rVV10": 7.9, "PBEsol": 6.6, "RPBE": 5.0}], "agreement": {"margin": 3.0, "all methods": {"on_each_member's_sign": {"agree": 3, "disagree": 0}, "on_each_pair's_order": {"agree": 0, "disagree": 0, "too_close_to_tell": 3}}, "PBEsol against r²SCAN+rVV10": {"on_each_member's_sign": {"agree": 3, "disagree": 0}, "on_each_pair's_order": {"agree": 0, "disagree": 0, "too_close_to_tell": 3}, "mean_difference": -1.1, "mean_absolute_difference_as_percent_of_the_mean_size": 15.1, "mean_absolute_difference_in_changes_between_members_as_percent_of_their_mean_size": null}, "RPBE against r²SCAN+rVV10": {"on_each_member's_sign": {"agree": 3, "disagree": 0}, "on_each_pair's_order": {"agree": 0, "disagree": 0, "too_close_to_tell": 3}, "mean_difference": -2.47, "mean_absolute_difference_as_percent_of_the_mean_size": 33.8, "mean_absolute_difference_in_changes_between_members_as_percent_of_their_mean_size": null}}}]}